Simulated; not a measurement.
{"property": "segregation of a dopant, solute or vacancy to a planar fault", "host": "W", "host_structure": "bcc", "fault": "coherent twin boundary on (1 1 2)", "guest": "Ca on a site of W", "series": ["Guests on sites of W at the coherent twin boundary on (1 1 2) in bcc W"], "definition": "A segregation energy is that of the cell with the guest at a site, less that with it at the reference, 9.1 Å from the fault's middle. A negative one means that the fault binds the guest. The crystal is mirrored across the boundary.", "method": "r²SCAN, with plane waves and PAW, in a fixed periodic cell of 168 sites, in which the faults lie 18 Å apart and the guest 9.0 Å from its images. The learned potential PET-MAD, which knows no charge, relaxed 15 starts, with the guest or its neighbours pushed off each site. r²SCAN relaxed every atom, from each ideal site, keeping each start's symmetry, with each grain's centre held sideways, and also the joint centre of the two twin planes. The plane waves faded out smoothly about a cutoff of 330 eV, with Gaussian smearing of 0.2 eV, and energies are taken to zero width. It was relaxed on 4×4×1 k-points, and its energy is on 7×7×2. The DFT code's search for lower electronic states ran on each final structure, on the coarser mesh, and included magnetic ones. PBEsol and RPBE repeated the main sites as single points on r²SCAN's structures, at 330 and 330 eV. The structures were scaled by 0.995 for PBEsol and 1.009 for RPBE, which brings the pure host to that functional's own volume. There is no spin–orbit coupling, and no vibration or temperature. Neighbours are listed out to 3.35 Å, or to 1.22 times the nearest one's distance if that is more.", "known_errors": "These segregation energies haven't been checked against measurements. Wider or longer cells, or denser k-meshes, moved the energies of ten substitutional solutes in nonmagnetic elemental metals by 0.005 eV (5%) on average, and at most by 0.02. Larger cells weren't tried in compounds. A search with three times the starts and no symmetry changed one of 13 cases drawn at random, none of them an interstitial, by over 0.01 eV. That was Ni in TiN, by 0.06, which can leave its site in several directions. A metal's expansion is an estimate, corrected by the finer mesh's stress and a guessed stiffness, and can differ by 0.05 Å from its relaxed structure's.", "doubts": ["Some of these results are doubtful; see the notes after them."], "segregation_energy_on_the_site_nearest_the_fault's_middle_eV": {"r2SCAN": -0.176, "PBEsol": -0.085, "RPBE": -0.139}, "agreement": "The methods agree on the sign. They span 0.091, or 68% of their mean size.", "lowest_site_near_the_fault": {"height_ang": -1.37, "segregation_energy_eV": {"r2SCAN": -0.339, "PBEsol": -0.214, "RPBE": -0.257}}, "sites": [{"height_ang": 0.0, "segregation_energy_eV": {"r2SCAN": -0.176, "PBEsol": -0.085, "RPBE": -0.139}, "r2SCAN": {"without_the_guest": {"neighbours_ang": "2 W at 2.744, 6 W at 2.787, 4 W at 3.190, 2 W at 3.215", "bader_charge_e": 0.02}, "neighbours_ang": "1 W at 2.828, 2 W at 2.839, 4 W at 2.864, 1 W at 2.880, 4 W at 3.183, 2 W at 3.250", "move_off_the_site_ang": 0.03, "bader_charge_e": 1.1, "segregation_on_the_coarser_mesh_eV": -0.175}}, {"height_ang": -1.37, "segregation_energy_eV": {"r2SCAN": -0.339, "PBEsol": -0.214, "RPBE": -0.257}, "r2SCAN": {"without_the_guest": {"neighbours_ang": "1 W at 2.721, 2 W at 2.729, 3 W at 2.743, 2 W at 2.788, 1 W at 3.154, 2 W at 3.161, 2 W at 3.190", "bader_charge_e": -0.02}, "neighbours_ang": "1 W at 2.745, 1 W at 2.806, 2 W at 2.818, 1 W at 2.874, 1 W at 2.882, 2 W at 2.887, 2 W at 3.149, 1 W at 3.188, 2 W at 3.227", "move_off_the_site_ang": 0.11, "bader_charge_e": 1.08, "segregation_on_the_coarser_mesh_eV": -0.342}}, {"height_ang": -2.63, "segregation_energy_eV": {"r2SCAN": 0.084}, "r2SCAN": {"without_the_guest": {"neighbours_ang": "2 W at 2.729, 3 W at 2.743, 2 W at 2.752, 1 W at 2.785, 4 W at 3.163, 1 W at 3.172, 1 W at 3.215", "bader_charge_e": 0.0}, "neighbours_ang": "2 W at 2.799, 1 W at 2.807, 1 W at 2.816, 1 W at 2.827, 2 W at 2.833, 1 W at 2.848, 4 W at 3.171, 1 W at 3.206, 1 W at 3.224", "move_off_the_site_ang": 0.02, "bader_charge_e": 1.07, "segregation_on_the_coarser_mesh_eV": 0.078}}, {"height_ang": -7.81, "segregation_energy_eV": {"r2SCAN": 0.031}, "r2SCAN": {"without_the_guest": {"neighbours_ang": "7 W at 2.745, 1 W at 2.749, 6 W at 3.170", "bader_charge_e": 0.0}, "neighbours_ang": "2 W at 2.809, 5 W at 2.817, 1 W at 2.821, 6 W at 3.180", "move_off_the_site_ang": 0.0, "bader_charge_e": 1.07, "segregation_on_the_coarser_mesh_eV": 0.04}}, {"height_ang": -9.11, "role": "the reference", "stands_at_eV": 0.0, "r2SCAN": {"without_the_guest": {"neighbours_ang": "8 W at 2.745, 6 W at 3.169", "bader_charge_e": 0.0}, "neighbours_ang": "2 W at 2.809, 6 W at 2.817, 6 W at 3.179", "move_off_the_site_ang": 0.0, "bader_charge_e": 1.07}}], "relaxation_volume_at_the_reference_from_the_cell's_pressure_r2SCAN_ang3": 5.2, "clean_fault_r2SCAN": {"energy_mJ_per_m2": 827, "expansion_along_the_normal_ang": 0.09, "volume_for_each_site_ang3": 16.0}, "perfect_crystal_r2SCAN": {"space_group": "Im-3m (229)", "unstrained_cell_to_which_the_indices_refer": {"a_ang": 3.169, "b_ang": 3.169, "c_ang": 3.169, "alpha": 90.0, "beta": 90.0, "gamma": 90.0}, "bulk_modulus_at_fixed_shape_and_sites_GPa": 319}, "structures_r2SCAN": {"about": "The atoms are those nearest the guest, in Å from it, with z along the fault's normal.", "cell_ang": [[0.0, -8.963, 0.0], [8.233, 4.482, 0.0], [0.0, 0.0, 36.425]], "at_a_height_of_0.0_ang": ["Ca 0.000 0.000 0.000", "W -2.828 0.000 0.000", "W -0.883 0.000 -2.698", "W -0.883 0.000 2.698", "W 0.988 -2.294 -1.400", "W 0.988 -2.294 1.400", "W 0.988 2.294 -1.400", "W 0.988 2.294 1.400", "W 2.880 0.000 0.000", "W -1.792 2.240 -1.378", "W -1.792 2.240 1.378", "W -1.792 -2.240 -1.378", "W -1.792 -2.240 1.378", "W 1.869 0.000 -2.658", "W 1.869 0.000 2.658", "W 0.021 4.482 0.000", "W -3.630 0.000 -2.649", "W -3.630 0.000 2.649", "W 3.709 -2.234 -1.382", "W 3.709 -2.234 1.382", "W 3.709 2.234 -1.382", "W 3.709 2.234 1.382", "W 0.054 -2.249 -3.956", "W 0.054 -2.249 3.956", "W 0.054 2.249 -3.956", "W 0.054 2.249 3.956"], "at_the_reference": ["Ca 0.000 0.000 0.000", "W 2.809 0.000 -0.004", "W -2.809 0.000 0.004", "W -0.936 2.301 1.329", "W 0.936 2.301 -1.329", "W -0.936 -2.301 1.329", "W 0.936 -2.301 -1.329", "W -0.936 0.000 -2.657", "W 0.936 0.000 2.657", "W -1.839 2.242 -1.303", "W 1.839 2.242 1.303", "W -1.839 -2.242 -1.303", "W 1.839 -2.242 1.303", "W -1.825 0.000 2.605", "W 1.825 0.000 -2.605", "W -3.654 -2.240 1.310", "W 3.654 2.240 -1.310", "W 0.000 -4.482 0.000", "W -3.654 2.240 1.310", "W 3.654 -2.240 -1.310", "W 3.674 0.000 2.601", "W -3.674 0.000 -2.601", "W 0.006 2.249 3.904", "W -0.006 2.249 -3.904", "W 0.006 -2.249 3.904", "W -0.006 -2.249 -3.904"]}, "notes_on_the_results": {"doubts": ["The two farthest sites differ by 0.031 eV, or 9% of the largest energy near the fault, so the reference is that uncertain."]}, "run_times": ["r²SCAN relaxation of the perfect crystal, in the DFT code (1 atoms): 11 s on 8 vCPUs (AMD EPYC).", "a search of a boundary's structures on the learned potential PET-MAD (28 atoms): 39 s on 16 vCPUs (Intel Xeon).", "r²SCAN relaxation of a fault, with single points of it and of the perfect crystal, in the DFT code (28 atoms): 978 s on 16 vCPUs (AMD EPYC).", "a search of a guest's sites and forms on the learned potential PET-MAD (168 atoms): 37 s on 16 vCPUs (AMD EPYC).", "r²SCAN runs of the wide cell without a guest, in the DFT code, 2 runs (168 atoms): 169 to 742 s each on 16 vCPUs (AMD EPYC, AMD EPYC 9755).", "r²SCAN relaxation and single point of a guest at one site, in the DFT code, 5 runs (168 atoms): 1,529 to 3,031 s each on 32 vCPUs (AMD EPYC, AMD EPYC 9755, Intel Xeon).", "PBEsol search for the perfect crystal's volume, in the DFT code (1 atoms): 5 s on 8 vCPUs (AMD EPYC).", "PBEsol single points on r²SCAN's structures, in the DFT code, 3 runs (168 atoms): 1,036 to 2,578 s each on 16 vCPUs (AMD EPYC, Intel Xeon).", "RPBE search for the perfect crystal's volume, in the DFT code (1 atoms): 5 s on 8 vCPUs (AMD EPYC).", "RPBE single points on r²SCAN's structures, in the DFT code, 3 runs (168 atoms): 1,660 to 3,143 s each on 16 vCPUs (AMD EPYC, Intel Xeon)."]}